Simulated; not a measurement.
{"formula": "Sc4In3Si", "space_group": "Pmm2", "property": "orbital make-up of the electronic states", "method": {"name": "r²SCAN, with Löwdin's projections of the states", "program": "our DFT code", "known_error": "In our tests on 61 crystals, our DFT code and VASP agreed within 0.05 eV on a centre and 1 point on a share nine times in ten, but another choice of orbitals often changes a share by 10 to 60% of itself, and typically moves a centre by 0.1 eV, or by 0.3 for an early metal's d and 0.7 for a metal's p."}, "notes": ["Our DFT code projects the states on free atoms' orbitals, made orthogonal by Löwdin's method, and our own script averages over energy, so counts and shares are approximate.", "A shell's centre is the mean energy of the middle 80% of its filled states, over all its element's atoms, and its marks are the means around their 10% and 90% points. Its count includes its share of the bonds, so a formally empty shell has one too.", "Energies are from the Fermi level, and states are counted down to −17 eV. A shell may have gaps between its marks, so its centre is a mean and needn't be a level. Weight in a distant band can pull a mark far out, and the centre too.", "Densities of states are of both spins, and are converged to about 5%, except beside narrow peaks and in dips. Those at the Fermi level are averaged over about 0.1 eV, so beside a steep edge they take in its tail.", "The rest of the states lies in shells that aren't named, such as most elements' outer s, or in no orbital, as between the atoms. Most metals' empty p shells aren't projected on, so their neighbours' counts and shares take in part of that weight.", "The d shell of Sc is wide enough to take in part of the neighbours' states, so its weight in the filled states and at the Fermi level can be too high.", "These states are calculated without spin–orbit coupling, which would split In 5p."], "structure": {"cell": {"a": 4.033, "b": 4.241, "c": 10.619}, "sites": [["Sc", "1a", 0, 0, 0], ["Sc", "1b", 0, 0.5, 0.4968], ["Sc", "1c", 0.5, 0, 0.2562], ["Sc", "1d", 0.5, 0.5, 0.7825], ["In", "1a", 0, 0, 0.7257], ["In", "1b", 0, 0.5, 0.2159], ["In", "1c", 0.5, 0, 0.5381], ["Si", "1d", 0.5, 0.5, 0.0458]], "relaxed_in": "r²SCAN", "starting_structure": "a guess, made by putting other elements into a known structure and scaling its cell"}, "values": {"filled_shells": {"Sc 3d": {"electrons_per_atom": 1.8, "centre_eV": -1.36, "lower_mark_eV": -4.8, "upper_mark_eV": -0.1}, "In 5s": {"electrons_per_atom": 1.2, "centre_eV": -5.77, "lower_mark_eV": -8.4, "upper_mark_eV": -2.5}, "In 5p": {"electrons_per_atom": 2.6, "centre_eV": -2.25, "lower_mark_eV": -6.2, "upper_mark_eV": -0.6}, "Si 3p": {"electrons_per_atom": 3.2, "centre_eV": -2.59, "lower_mark_eV": -5.4, "upper_mark_eV": -1.2}}, "states_at_the_fermi_level_per_eV_per_atom": 0.82, "mean_states_per_eV_per_atom_in_ranges_from_the_fermi_level": {"−1.5 to 0 eV": 0.7, "−0.3 to 0 eV": 0.83, "0 to 0.3 eV": 0.73, "0 to 1.5 eV": 0.68}, "shares_at_the_fermi_level_percent": {"Sc 3d": 74, "In 5p": 17, "Si 3p": 3, "In 5s": 1, "the rest": 5}, "states_at_the_fermi_level_per_eV_per_atom_of_its_element": {"Sc 3d": 1.22, "In 5s": 0.015, "In 5p": 0.38, "Si 3p": 0.18}}, "ground_state": {"method": "r²SCAN", "program": "our DFT code", "energy_above_hull_meV_per_atom": 138, "magnetic_order": "none"}, "notes_on_the_results": {"notes": ["Within 1.5 eV of the Fermi level the density of states, per eV and atom and averaged over about 0.1 eV, is highest (0.86) at the lower end of that range. Within 1.5 eV of the Fermi level it is lowest (0.51) at −0.65 eV."]}, "run_times": {"this_property": ["Our DFT code, r²SCAN single point with density of states (8 atoms, 324 k-points, 1,792-point k-mesh for the density of states): 38 s on 16 vCPUs (AMD EPYC)."]}}